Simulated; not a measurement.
{"formula": "In4SnS7", "space_group": "Pc", "property": "band gap", "method": {"name": "HSE06, without phonons or spin–orbit coupling, but for the values that name the coupling", "program": "dft", "known_error": "In our tests on 150 semiconductors to which it gave 1 to 4 eV, HSE06 missed the measured gap by 0.3 eV on average, and was up to about 1 eV too narrow in ionic ones."}, "notes": ["The change that spin–orbit coupling makes to the gap is from HSE06 made self-consistent with it.", "Coordinates of k are in the reciprocal axes of the conventional cell."], "structure": {"cell": {"a": 7.735, "b": 6.812, "c": 13.217, "beta": 108.24}, "sites": [["In", "2a", 0, 0.071, 0], ["In", "2a", 0.2598, 0.415, 0.5164], ["In", "2a", 0.3919, 0.26, 0.2541], ["In", "2a", 0.5151, 0.0849, 0.0058], ["Sn", "2a", 0.8715, 0.3522, 0.2113], ["S", "2a", 0.1021, 0.0708, 0.2003], ["S", "2a", 0.2178, 0.2536, 0.9284], ["S", "2a", 0.3756, 0.3972, 0.7071], ["S", "2a", 0.506, 0.2631, 0.4535], ["S", "2a", 0.6303, 0.0727, 0.2047], ["S", "2a", 0.7421, 0.2934, 0.9684], ["S", "2a", 0.9619, 0.2643, 0.4304]], "relaxed_in": "r²SCAN+rVV10", "starting_structure": "a guess, made by putting other elements into another crystal's structure, and relaxing or resizing it with learned potentials"}, "values": {"band_gap_eV": 2.59, "gap_type": "indirect", "valence_top_at": "zone-boundary point k = (0.5, 0, 0)", "conduction_bottom_at": "Γ", "least_direct_gap_eV": 2.71, "least_direct_gap_at": "Γ", "band_gap_with_spin_orbit_eV": 2.59, "least_direct_gap_with_spin_orbit_eV": 2.71}, "ground_state": {"method": "r²SCAN+rVV10", "program": "dft", "energy_above_hull_meV_per_atom": 65, "band_gap_eV": 2.07, "band_gap_with_spin_orbit_eV": 2.07, "magnetic_order": "none"}, "run_times": {"this_property": ["HSE06 single point with band energies (24 atoms, 18 k-points, bands at 6 k-points): 41 s on 32 vCPUs (AMD EPYC).", "HSE06 single point with band energies (24 atoms, 9 k-points, bands at 1 k-point): 41 s on 16 vCPUs (AMD EPYC).", "HSE06+SOC single point with band energies (24 atoms, 9 k-points, bands at 1 k-point): 3.3 min on 32 vCPUs (AMD EPYC).", "Together these used 2.3 vCPU-hours."]}}